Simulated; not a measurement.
{"material": "Fd-3m C(111) on P-3m1 ZrSe₂(0001)", "family": "junctions of semiconductors and insulators", "design": {"substrate": "ZrSe2", "film": "C", "fit": 1}, "method": "One abrupt interface between two stoichiometric slabs in vacuum, at 0 K, with the film strained to the substrate. Indices are on the axes of each space group's standard setting. Each crystal was relaxed beforehand in r²SCAN+rVV10 in VASP. The learned potential PET-MAD ranked its faces and endings, and with D3 chose the arrangement, and but for magnetic metals and some other magnets set the film's thinning and inner displacements and each slab's far face, which DFT holds as they are. r²SCAN+rVV10 in our DFT code (PAW, 480 eV, dipole correction) relaxed up to 6 Å on each side of the interface, and the same atoms of each slab alone, for up to three pairs of endings. The values are those of the pair with the highest work of separation less the cost of its two cuts, which is the potential's less what the bare slabs gain in DFT. A bare slab of diamond, Si, Ge or SiC is then run again, as a single point, from parallel spins on its atoms that lack a fourth neighbour. If that lowers it by over 0.02 J/m², the joined cell is run from the same start. A cell that spin lowers by over 0.005 J/m², and leaves with a force of over 0.3 eV/Å, is relaxed again with it, and each cell's lowest state counts. That is done for the first pair of endings, and for any other that trails it by less than the first's bare slabs gain plus 0.15 J/m², and their ranking then counts each joined cell's gain too. Band edges are those of the unstrained bulk crystals in HSE06, plus any spin–orbit shift, lined up by the atoms' potentials in each slab's middle, and followed to the interface along any field there. The spin–orbit shifts of ZrSe₂ are from r²SCAN in VASP.", "check_against_measurements": {"summary": "The valence offsets were compared with published measurements on 103 pairs, whatever face was measured, and the conduction offsets on 40, many of them derived from measured gaps. They were 0.91 and 0.93 eV off (root mean square). Half of the valence offsets were within 0.38 eV, but 19 missed by over 1 eV, and the worst by 3.9 eV. Sorted afterwards, those with a face that is said to be made neutral by a partly filled plane, or with a warning of a field, did no better than predicting no change, and those with a gap of over 6 eV were about 1.2 eV off. The work and the dipole are unchecked. About a fifth of the library was added after this comparison: most of its magnets, ordered alloys and semimetals, every crystal of over 24 atoms, and those with Pr, Nd or a noble gas.", "properties": {"valence offset": {"bar": "missed, with a mean error in a change of 0.92 eV, against a bar of 0.35 and 1.76 for predicting no change", "least_change_taken_as_resolved": "0.95 eV"}, "conduction offset": {"bar": "missed, with a mean error in a change of 0.70 eV, against a bar of 0.35 and 1.42 for predicting no change", "least_change_taken_as_resolved": "0.95 eV"}}}, "known_limit": "Our DFT code often warns that a k-mesh, which is shifted off Γ, lacks the crystal's symmetry. For 107 bulk crystals with that warning, the HSE06 gaps were within 0.1 eV of VASP's. Its effect on the slabs is untested.", "warnings": ["Nothing tests how far the two crystals would react in time, or whether this interface could be grown. Other faces, endings or oxygen contents can give very different values."], "caution": "Some of these results are doubtful; see the notes after them.", "substrate": {"formula": "ZrSe2", "space_group": "P-3m1", "lattice_lengths_A": [3.796, 3.796, 6.192], "face": "(0001)", "cells_in_the_ending": 1, "outer_planes_before_relaxing": "Se, Zr at 1.6 Å", "on_the_relaxed_bare_face": "each element's outermost atom lies at a depth of 0.0 Å for Se and 1.6 Å for Zr", "hse06_gap_eV": 0.85, "r2scan_rvv10_gap_without_spin_orbit_coupling_eV": 0.6, "spin_orbit_coupling_included": true, "bare_ionisation_energy_eV": 5.94, "bare_electron_affinity_eV": 5.1}, "film": {"formula": "C", "space_group": "Fd-3m", "lattice_lengths_A": [3.559, 3.559, 3.559], "face": "(111)", "cells_in_the_ending": 1, "outer_planes_before_relaxing": "C, C at 0.5 Å, C at 2.1 Å, C at 2.6 Å", "note": "The lattice lengths are the unstrained crystal's, and the bare levels the strained film's.", "hse06_gap_eV": 5.3, "r2scan_rvv10_gap_without_spin_orbit_coupling_eV": 4.34, "spin_orbit_coupling_included": false, "bare_ionisation_energy_eV": null, "bare_electron_affinity_eV": null}, "fit": "9 cells of C(111) on 4 of ZrSe₂(0001), with [1-10] along [11-20], in 49.9 Å² and 183 atoms; the film is strained by +0.6% and +0.6% in the plane and +0.1% along its normal", "values": {"valence_offset_eV": null, "conduction_offset_eV": null, "work_of_separation_J_per_m2": null, "shortest_distance_across_A": 2.0, "interface_dipole_eV": null, "alignment": null}, "standard_errors": {}, "definitions": {"valence_offset_eV": "The film's valence edge less the substrate's.", "conduction_offset_eV": "The film's conduction edge less the substrate's.", "work_of_separation_J_per_m2": "The energy to part the interface into two relaxed slabs, with the film still strained.", "shortest_distance_across_A": "The shortest distance between an atom of the substrate and one of the film.", "interface_dipole_eV": "How far joining raises the film's levels against the substrate's, from where a common vacuum level puts them."}, "search": ["ZrSe₂ ends, before relaxing and in one cell of its face, in Se, Zr at 1.6 Å", "C ends, before relaxing and in one cell of its face, in C, C at 0.5 Å, C at 2.1 Å, C at 2.6 Å", "the far face of C, away from the interface, is capped with hydrogen, which the count of atoms includes"], "other_endings": [], "bonding": "shortest distance across 2.00 Å (C–Se, the film's atom first); contacts within 1.17 times their covalent radii and 0.7 Å of both atoms' shortest: C–Se 8.0 per nm² at 2.00–2.11 Å, C–Zr 10.0 per nm² at 2.44–2.70 Å", "structure": {"cell_A": [[7.592, 0.0, 0.0], [-3.796, 6.575, 0.0], [0.0, 0.0, 50.4]], "symbols": "Se Zr Se Se Zr Se Se Zr Se Se Zr Se Se Zr Se Se Zr Se Se Zr Se Se Zr Se Se Zr Se Se Zr Se Se Zr Se Se Zr Se Se Zr Se Se Zr Se Se Zr Se Se Zr Se C C C C C C C C C C C C C C H C C C C C C C C C C C C C C H C C C C C C C C C C C C C C H C C C C C C C C C C C C C C H C C C C C C C C C C C C C C H C C C C C C C C C C C C C C H C C C C C C C C C C C C C C H C C C C C C C C C C C C C C H C C C C C C C C C C C C C C H", "substrate_atoms": 48, "positions_from_the_learned_potential_A": [[1.9, 1.1, 6.54], [3.79, 6.57, 8.11], [-0.0, 2.19, 9.66], [1.9, 1.1, 12.68], [0.0, 0.0, 14.25], [-0.0, 2.19, 15.82], [1.9, 1.1, 18.87], [0.0, 0.0, 20.44], [-0.0, 2.19, 22.01], [1.68, 0.76, 25.59], [3.55, 6.4, 28.02], [-0.13, 2.4, 27.99], [0.0, 4.38, 6.54], [5.69, 3.28, 8.11], [-1.9, 5.48, 9.66], [-0.0, 4.38, 12.68], [-1.9, 3.29, 14.25], [-1.9, 5.48, 15.82], [-0.0, 4.38, 18.87], [-1.9, 3.29, 20.44], [-1.9, 5.48, 22.01], [0.05, 4.39, 24.82], [5.73, 3.19, 26.04], [-1.75, 5.13, 28.0], [5.7, 1.1, 6.54], [-0.0, 6.57, 8.11], [3.79, 2.19, 9.66], [5.69, 1.1, 12.68], [3.8, -0.0, 14.25], [3.8, 2.19, 15.82], [5.69, 1.1, 18.87], [3.8, -0.0, 20.44], [3.8, 2.19, 22.01], [5.74, 0.66, 25.6], [3.68, 0.44, 27.25], [4.01, 2.8, 28.04], [3.8, 4.38, 6.54], [1.89, 3.28, 8.11], [1.9, 5.48, 9.66], [3.8, 4.38, 12.68], [1.9, 3.29, 14.25], [1.9, 5.48, 15.82], [3.8, 4.38, 18.87], [1.9, 3.29, 20.44], [1.9, 5.48, 22.01], [3.75, 4.44, 25.01], [1.84, 3.24, 26.19], [1.34, 5.05, 28.06], [2.25, 4.17, 42.76], [3.52, 4.9, 42.27], [3.52, 4.9, 40.73], [2.25, 5.63, 40.22], [2.25, 5.63, 38.68], [2.25, 4.16, 38.17], [2.25, 4.16, 36.63], [3.52, 4.9, 36.11], [3.52, 4.9, 34.57], [2.25, 5.63, 34.06], [2.26, 5.62, 32.53], [2.26, 4.17, 32.03], [2.28, 4.15, 30.44], [3.52, 4.93, 29.99], [2.25, 4.17, 43.86], [4.78, 4.17, 42.76], [-1.55, 4.9, 42.27], [-1.55, 4.9, 40.73], [-2.81, 5.63, 40.22], [-2.81, 5.63, 38.68], [4.78, 4.16, 38.17], [4.78, 4.16, 36.63], [-1.55, 4.9, 36.11], [-1.55, 4.9, 34.57], [-2.81, 5.63, 34.06], [-2.81, 5.63, 32.52], [4.78, 4.16, 32.01], [4.76, 4.18, 30.44], [-1.56, 4.89, 29.95], [4.78, 4.17, 43.86], [-0.28, 4.17, 42.76], [0.99, 4.9, 42.27], [0.99, 4.9, 40.73], [-0.28, 5.63, 40.22], [-0.28, 5.63, 38.68], [-0.28, 4.16, 38.17], [-0.28, 4.16, 36.63], [0.98, 4.9, 36.11], [0.98, 4.9, 34.57], [-0.28, 5.63, 34.06], [-0.28, 5.63, 32.51], [-0.28, 4.16, 31.99], [-0.27, 4.16, 30.4], [1.02, 4.89, 29.98], [-0.28, 4.17, 43.86], [3.52, 1.97, 42.76], [4.78, 2.7, 42.27], [4.78, 2.7, 40.73], [3.52, 3.43, 40.22], [3.52, 3.43, 38.68], [3.52, 1.97, 38.17], [3.52, 1.97, 36.63], [4.78, 2.7, 36.11], [4.78, 2.7, 34.57], [3.52, 3.43, 34.06], [3.52, 3.44, 32.52], [3.52, 1.96, 32.02], [3.49, 1.95, 30.46], [4.72, 2.71, 29.99], [3.52, 1.97, 43.86], [6.05, 1.97, 42.76], [-0.28, 2.7, 42.27], [-0.28, 2.7, 40.73], [-1.55, 3.43, 40.22], [-1.55, 3.43, 38.68], [6.05, 1.97, 38.17], [6.05, 1.97, 36.63], [-0.28, 2.7, 36.11], [-0.28, 2.7, 34.57], [-1.55, 3.43, 34.06], [-1.55, 3.43, 32.52], [6.04, 1.98, 32.0], [6.03, 1.96, 30.39], [-0.27, 2.7, 29.95], [6.05, 1.97, 43.86], [0.99, 1.97, 42.76], [2.25, 2.7, 42.27], [2.25, 2.7, 40.73], [0.98, 3.43, 40.22], [0.98, 3.43, 38.68], [0.98, 1.97, 38.17], [0.98, 1.97, 36.63], [2.25, 2.7, 36.11], [2.25, 2.7, 34.57], [0.98, 3.43, 34.06], [0.99, 3.44, 32.52], [0.98, 1.98, 32.02], [1.0, 1.96, 30.44], [2.25, 2.7, 30.07], [0.99, 1.97, 43.86], [0.99, 6.36, 42.76], [6.05, 0.51, 42.27], [6.05, 0.51, 40.73], [4.78, 1.24, 40.22], [4.78, 1.24, 38.68], [0.98, 6.36, 38.17], [0.98, 6.36, 36.63], [6.05, 0.51, 36.11], [6.05, 0.51, 34.57], [4.78, 1.24, 34.06], [4.79, 1.24, 32.52], [0.99, 6.35, 32.0], [1.0, 6.37, 30.43], [6.07, 0.5, 29.95], [0.99, 6.36, 43.86], [3.52, 6.36, 42.76], [0.99, 0.51, 42.27], [0.99, 0.51, 40.73], [-0.28, 1.24, 40.22], [-0.28, 1.24, 38.68], [3.52, 6.36, 38.17], [3.52, 6.36, 36.63], [0.98, 0.51, 36.11], [0.98, 0.51, 34.57], [-0.28, 1.24, 34.06], [-0.28, 1.25, 32.52], [3.52, 6.36, 32.04], [3.52, 6.36, 30.49], [0.96, 0.5, 29.98], [3.52, 6.36, 43.86], [-1.55, 6.36, 42.76], [3.52, 0.51, 42.27], [3.52, 0.51, 40.73], [2.25, 1.24, 40.22], [2.25, 1.24, 38.68], [-1.55, 6.36, 38.17], [-1.55, 6.36, 36.63], [3.52, 0.51, 36.11], [3.52, 0.51, 34.57], [2.25, 1.24, 34.06], [2.25, 1.24, 32.52], [-1.55, 6.35, 32.0], [-1.55, 6.37, 30.42], [3.52, 0.49, 29.89], [-1.54, 6.36, 43.86]], "relaxed_positions_A": [[1.9, 1.1, 6.54], [3.79, 6.57, 8.11], [-0.0, 2.19, 9.66], [1.9, 1.1, 12.68], [0.0, 0.0, 14.25], [0.0, 2.19, 15.82], [1.9, 1.1, 18.87], [0.0, 0.0, 20.44], [0.0, 2.19, 22.01], [1.71, 0.81, 25.63], [3.61, 6.42, 28.0], [-0.1, 2.42, 28.04], [0.0, 4.38, 6.54], [5.69, 3.28, 8.11], [-1.9, 5.48, 9.66], [0.0, 4.38, 12.68], [-1.9, 3.29, 14.25], [-1.9, 5.48, 15.82], [0.0, 4.38, 18.87], [-1.9, 3.29, 20.44], [-1.9, 5.48, 22.01], [0.02, 4.39, 24.84], [5.7, 3.25, 26.14], [-1.72, 5.16, 28.07], [5.7, 1.1, 6.54], [-0.0, 6.57, 8.11], [3.79, 2.19, 9.66], [5.69, 1.1, 12.68], [3.8, 0.0, 14.25], [3.8, 2.19, 15.82], [5.69, 1.1, 18.87], [3.8, 0.0, 20.44], [3.8, 2.19, 22.01], [5.71, 0.75, 25.59], [3.7, 0.43, 27.29], [4.03, 2.77, 28.12], [3.8, 4.38, 6.54], [1.89, 3.28, 8.11], [1.9, 5.48, 9.66], [3.8, 4.38, 12.68], [1.9, 3.29, 14.25], [1.9, 5.48, 15.82], [3.8, 4.38, 18.87], [1.9, 3.29, 20.44], [1.9, 5.48, 22.01], [3.73, 4.48, 25.03], [1.81, 3.29, 26.25], [1.42, 5.08, 28.12], [2.28, 4.18, 42.85], [3.54, 4.91, 42.36], [3.54, 4.91, 40.82], [2.28, 5.64, 40.31], [2.28, 5.64, 38.77], [2.28, 4.18, 38.26], [2.28, 4.18, 36.72], [3.54, 4.91, 36.2], [3.54, 4.91, 34.66], [2.28, 5.64, 34.15], [2.28, 5.64, 32.62], [2.28, 4.19, 32.11], [2.3, 4.19, 30.55], [3.55, 4.96, 30.05], [2.28, 4.18, 43.95], [4.81, 4.18, 42.85], [-1.52, 4.91, 42.36], [-1.52, 4.91, 40.82], [-2.78, 5.64, 40.31], [-2.78, 5.64, 38.77], [4.81, 4.18, 38.26], [4.81, 4.18, 36.72], [-1.52, 4.91, 36.2], [-1.52, 4.91, 34.66], [-2.78, 5.64, 34.15], [-2.78, 5.65, 32.61], [4.81, 4.18, 32.1], [4.79, 4.2, 30.52], [-1.53, 4.92, 30.06], [4.81, 4.18, 43.95], [-0.25, 4.18, 42.85], [1.01, 4.91, 42.36], [1.01, 4.91, 40.82], [-0.25, 5.64, 40.31], [-0.25, 5.64, 38.77], [-0.25, 4.18, 38.26], [-0.25, 4.18, 36.72], [1.01, 4.91, 36.2], [1.01, 4.91, 34.66], [-0.25, 5.64, 34.15], [-0.25, 5.65, 32.59], [-0.25, 4.18, 32.08], [-0.25, 4.18, 30.49], [1.05, 4.91, 30.08], [-0.25, 4.18, 43.95], [3.54, 1.99, 42.85], [4.81, 2.72, 42.36], [4.81, 2.72, 40.82], [3.54, 3.45, 40.31], [3.54, 3.45, 38.77], [3.54, 1.99, 38.26], [3.54, 1.99, 36.72], [4.81, 2.72, 36.2], [4.81, 2.72, 34.66], [3.54, 3.45, 34.15], [3.55, 3.45, 32.61], [3.54, 1.98, 32.11], [3.53, 1.97, 30.55], [4.76, 2.73, 30.09], [3.54, 1.99, 43.95], [6.07, 1.99, 42.85], [-0.25, 2.72, 42.36], [-0.25, 2.72, 40.82], [-1.52, 3.45, 40.31], [-1.52, 3.45, 38.77], [6.07, 1.99, 38.26], [6.07, 1.99, 36.72], [-0.25, 2.72, 36.2], [-0.25, 2.72, 34.66], [-1.52, 3.45, 34.15], [-1.52, 3.45, 32.59], [6.07, 1.99, 32.08], [6.06, 1.98, 30.46], [-0.24, 2.72, 30.04], [6.07, 1.99, 43.95], [1.01, 1.99, 42.85], [2.28, 2.72, 42.36], [2.28, 2.72, 40.82], [1.01, 3.45, 40.31], [1.01, 3.45, 38.77], [1.01, 1.99, 38.26], [1.01, 1.99, 36.72], [2.28, 2.72, 36.2], [2.28, 2.72, 34.66], [1.01, 3.45, 34.15], [1.01, 3.45, 32.6], [1.01, 1.99, 32.11], [1.01, 1.97, 30.52], [2.28, 2.72, 30.19], [1.01, 1.99, 43.95], [1.01, 6.37, 42.85], [6.07, 0.53, 42.36], [6.07, 0.53, 40.82], [4.81, 1.26, 40.31], [4.81, 1.26, 38.77], [1.01, 6.37, 38.26], [1.01, 6.37, 36.72], [6.07, 0.53, 36.2], [6.07, 0.53, 34.66], [4.81, 1.26, 34.15], [4.81, 1.26, 32.6], [1.02, 6.37, 32.08], [1.02, 6.39, 30.5], [6.1, 0.52, 30.02], [1.01, 6.37, 43.95], [3.54, 6.37, 42.85], [1.01, 0.53, 42.36], [1.01, 0.53, 40.82], [-0.25, 1.26, 40.31], [-0.25, 1.26, 38.77], [3.54, 6.37, 38.26], [3.54, 6.37, 36.72], [1.01, 0.53, 36.2], [1.01, 0.53, 34.66], [-0.25, 1.26, 34.15], [-0.26, 1.26, 32.61], [3.54, 6.38, 32.13], [3.54, 6.38, 30.6], [0.98, 0.51, 30.04], [3.54, 6.37, 43.95], [-1.52, 6.37, 42.85], [3.54, 0.53, 42.36], [3.54, 0.53, 40.82], [2.28, 1.26, 40.31], [2.28, 1.26, 38.77], [-1.52, 6.37, 38.26], [-1.52, 6.37, 36.72], [3.54, 0.53, 36.2], [3.54, 0.53, 34.66], [2.28, 1.26, 34.15], [2.27, 1.26, 32.6], [-1.52, 6.37, 32.08], [-1.52, 6.39, 30.5], [3.55, 0.52, 29.98], [-1.52, 6.37, 43.95]], "largest_force_eV_per_A": 0.202}, "spins_of_the_dangling_bonds": ["from a start with parallel spins, and in our DFT code's spheres, the 9 atoms with dangling bonds on C's joining face keep 0.37 µB when it's bare, and 0.00 to 0.31 µB in the joined cell", "spin on the dangling bonds of its joining face lowers C's bare slab by 1.23 J/m², once it's relaxed again", "starting the dangling bonds with spin lowers the joined cell by 0.09 J/m², once it's relaxed again"], "notes_on_the_results": {"warnings": ["Alone, the slab of C has states deep in its gap, as a face that isn't fully reconstructed does. Its bare levels, the dipole and the work may therefore be far from a real surface's, and so may the line-up where the crystals hardly bond.", "The joined cell has rearranged, moving an atom of Zr in ZrSe₂ by 1.4 Å, and another search could end elsewhere.", "The dangling bonds' spins were started only in the collinear ways that the method names, on structures that were found without them. r²SCAN often favours magnetism too much, and the real face may have none."], "why_null": "Values of bare_ionisation_energy_eV, bare_electron_affinity_eV, valence_offset_eV, conduction_offset_eV, work_of_separation_J_per_m2, interface_dipole_eV and alignment that aren't known to be sound are left out."}, "run_times": ["structure search with the learned potential PET-MAD and D3 (183 atoms): 763 s on 16 vCPUs (AMD EPYC).", "r²SCAN+rVV10 potentials and edges of a bulk crystal in our DFT code, 2 runs (2 to 3 atoms): 6 to 7 s each on 16 vCPUs (AMD EPYC).", "HSE06 band edges of a bulk crystal in our DFT code, 2 runs (2 to 3 atoms): 4 to 7 s each on 16 vCPUs (AMD EPYC).", "r²SCAN+rVV10 relaxation of a slab in our DFT code, 4 runs (48 to 183 atoms): 62 to 2,387 s each on 16 vCPUs (AMD EPYC).", "r²SCAN+rVV10 single point of a slab in our DFT code, 3 runs (48 to 183 atoms): 38 to 204 s each on 16 vCPUs (AMD EPYC, Intel Xeon).", "r²SCAN+rVV10 single point of a slab, from further starts of its spins, in our DFT code, 4 runs (135 to 183 atoms): 134 to 937 s each on 16 vCPUs (Intel Xeon).", "r²SCAN+rVV10 relaxation of a slab, from further starts of its spins, in our DFT code, 5 runs (135 to 183 atoms): 872 to 4,164 s each on 16 vCPUs (AMD EPYC, Intel Xeon).", "HSE06 band edges of ZrSe₂, at listed points and over the zone, in our DFT code (3 atoms): 12 s on 16 vCPUs (AMD EPYC).", "HSE06 band edges of C, at listed points and over the zone, in our DFT code (2 atoms): 6 s on 16 vCPUs (AMD EPYC)."]}